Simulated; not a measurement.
{"formula": "K2CrP2S7", "space_group": "C2/m", "property": "magnetic ground state among collinear orders", "method": {"name": "r²SCAN+rVV10", "program": "dft", "known_error": "On insulators without a U in our tests, it told rightly whether a magnet has a net moment or is an antiferromagnet in 124 of 135, missed measured ordered moments by 0.4 μB on average, and gave an order to 9 of 22 that really have none. Its competing phases and elements may have used any of our builds. Put on one zero, their energies agreed within 0.13 meV per atom in nine of ten, but about one magnetic run in fifty ended in another state."}, "notes": ["The moments are spins alone, and a site's is that within a sphere whose radius is about 0.4 of its atom's shortest bond.", "A label such as S3 counts that element's sites, in the structure's order.", "Without a U, the gap in r²SCAN+rVV10 of a compound with moments on an open d shell can be several times too narrow."], "caution": "Some of these results are doubtful; see the notes after them.", "structure": {"cell": {"a": 14.263, "b": 10.22, "c": 8.447, "beta": 109.52}, "sites": [["K", "8j", 0.1695, 0.2236, 0.6657], ["Cr", "4g", 0, 0.3221, 0], ["P", "4i", 0.0593, 0, 0.9409], ["P", "4i", 0.3916, 0, 0.6875], ["S", "4i", 0.0064, 0, 0.6925], ["S", "4i", 0.2658, 0, 0.4927], ["S", "4i", 0.3748, 0, 0.9286], ["S", "8j", 0.03, 0.3309, 0.2967], ["S", "8j", 0.136, 0.1676, 0.0387]], "relaxed_in": "r²SCAN+rVV10", "starting_structure": "a guess, made by putting other elements into another crystal's structure, and relaxing or resizing it with learned potentials"}, "values": {"magnetic_order": "antiferromagnetic", "kind_of_order_is_decided_in_this_method": true, "net_moment_μB_per_formula_unit": 0.0, "site_moments_μB": {"Cr": [2.73, -2.73], "S3": [0.05, -0.05]}, "list_of_orders": [{"order": "the ground state's order (spins opposed in none of the Cr–Cr pairs at 3.64 Å, all at 6.58 Å, half at 7.28 Å and all at 8.45 Å)", "energy_meV_per_magnetic_atom": -2.8}, {"order": "spins opposed in none of the Cr–Cr pairs at 3.64 Å, all at 6.58 Å, half at 7.28 Å and none at 8.45 Å", "energy_meV_per_magnetic_atom": -2.8}, {"order": "spins opposed in none of the Cr–Cr pairs at 3.64 Å, none at 6.58 Å, none at 7.28 Å and all at 8.45 Å", "energy_meV_per_magnetic_atom": -0.3}, {"order": "spins opposed in none of the Cr–Cr pairs at 3.64 Å, none at 6.58 Å, all at 7.28 Å and none at 8.45 Å", "energy_meV_per_magnetic_atom": -0.2}, {"order": "parallel spins", "energy_meV_per_magnetic_atom": 0}, {"order": "spins opposed in all of the Cr–Cr pairs at 3.64 Å, all at 6.58 Å, all at 7.28 Å and all at 8.45 Å", "energy_meV_per_magnetic_atom": 4.4}]}, "ground_state": {"method": "r²SCAN+rVV10", "program": "dft", "energy_above_hull_meV_per_atom": 0}, "notes_on_the_results": {"notes": ["By their coarse meshes of k-points, the list's energies can be several meV off.", "Spins are parallel out to 3.64 Å, and opposed in all of the Cr–Cr pairs at 6.58 Å and in half at 7.28 Å. The spins form (1 1 −1) layers 2.3 to 4.1 Å apart, two up and two down.", "This is the lowest state found from 13 collinear starts. The list's distances and energies, per Cr, are from rougher runs with fewer k-points, on the structure relaxed from parallel spins. With the full k-points, and relaxed only where that promised a gain, this state lies 2.8 meV per Cr below parallel spins. Relaxing this order promised next to no gain, so its structure is the one to which the parallel start relaxed. The list leaves out further states, from 0.0 up."]}}